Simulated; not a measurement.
{"series": "Local modes of Al_Zr–H_i(0) across hosts", "what_changes": "the host", "about": "These values are gathered from the members' own records, and the series may have further members that aren't given here. A pair of members is compared in the methods that have both. The methods disagree on it if two put it in opposite orders, each by more than any stated margin, and it's otherwise too close to tell if one is within that margin. Signs are counted likewise. A percentage is null where the mean size is within the margin. Agreement between methods doesn't show that they're right.", "quantities": [{"quantity": "the harmonic wavenumber of the highest local vibrational mode of the defect's light atoms and their neighbours, in cm⁻¹", "methods_and_checks": ["Plane-wave PAW DFT in VASP, by finite displacements, in cells of 64 to 224 sites. Each method relaxes the defect itself, on one fixed lattice. A mode counts as local only outside the host's phonon bands, so a defect with none may still vibrate faster than one whose mode lies in a gap between them. Another method's value is for the mode that is highest in r²SCAN, though it may not be that method's own highest. It's r²SCAN's value times their ratio, which may be from a smaller cell or fewer k-points. A small v is a vacancy. For modes of H, r²SCAN passed a check against 43 measured lines, mostly stretches, in Si, Ge, III–V and II–VI compounds and oxides. Taking the anharmonic fundamental where one is given, it was 3.3% off on average and 12% at worst, and its changes between defects in one host were 15% off, with the right sign in all 61 that were over 3%. Ten of those stretches have only a harmonic value, which was 5% too high on average. With the same anharmonic shifts, HSE06 was about 4% off (mostly too high), PBEsol 6% (mostly too low) and RPBE 3%."], "members": [{"member": "Hf₀.₅Zr₀.₅O₂ in hafnia's polar orthorhombic form, with Hf and Zr in alternate (001) planes", "note": "In r²SCAN it lies 343% above the host's phonon bands. The light atom with the largest share is H (94%), which is nearest to O at 0.98 Å and Hf at 2.46 Å.", "r²SCAN": 3469.0, "HSE06": 3564.0, "PBEsol": 3243.0, "RPBE": 3350.0}, {"member": "monoclinic ZrO₂", "note": "In r²SCAN it lies 352% above the host's phonon bands. The light atom with the largest share is H (94%), which is nearest to O at 0.97 Å.", "r²SCAN": 3644.0, "HSE06": 3721.0, "PBEsol": 3474.0, "RPBE": 3552.0}], "agreement": {"margin": 10.0, "all methods": {"on_each_member's_sign": {"agree": 2, "disagree": 0}, "on_each_pair's_order": {"agree": 1, "disagree": 0}}, "HSE06 against r²SCAN": {"on_each_member's_sign": {"agree": 2, "disagree": 0}, "on_each_pair's_order": {"agree": 1, "disagree": 0}, "mean_difference": 86.0, "mean_absolute_difference_as_percent_of_the_mean_size": 2.4, "mean_absolute_difference_in_changes_between_members_as_percent_of_their_mean_size": 10.3}, "PBEsol against r²SCAN": {"on_each_member's_sign": {"agree": 2, "disagree": 0}, "on_each_pair's_order": {"agree": 1, "disagree": 0}, "mean_difference": -198.0, "mean_absolute_difference_as_percent_of_the_mean_size": 5.6, "mean_absolute_difference_in_changes_between_members_as_percent_of_their_mean_size": 32.0}, "RPBE against r²SCAN": {"on_each_member's_sign": {"agree": 2, "disagree": 0}, "on_each_pair's_order": {"agree": 1, "disagree": 0}, "mean_difference": -106.0, "mean_absolute_difference_as_percent_of_the_mean_size": 3.0, "mean_absolute_difference_in_changes_between_members_as_percent_of_their_mean_size": 15.4}}}]}